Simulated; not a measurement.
{"formula": "Fe10Si", "space_group": "C2/m", "property": "magnetic ground state among collinear orders", "method": {"name": "r²SCAN", "program": "dft", "known_error": "On metals of V to Ni other than oxides and halides in our tests, it told rightly whether a magnet has a net moment or is an antiferromagnet in 82 of 96, made strong magnets' net moments 14% too large on average, and gave moments to 13 of 22 that have no magnetic order. Its competing phases and elements may have used one too. Put on one zero, their energies agreed within 0.13 meV per atom in nine of ten, but about one magnetic run in fifty ended in another state."}, "notes": ["The moments are spins alone, and a site's is that within a sphere whose radius is about 0.4 of its atom's shortest bond.", "A label such as Fe1 counts that element's sites, in the structure's order.", "Moments that are too large can reverse the polarisation's sign, as they do in iron.", "In our tests r²SCAN made most magnetic metals' net moments too large, a few by over half. A weak moment can be several times too large, and even a large one may not be real."], "caution": "Some of these results are doubtful; see the notes after them.", "structure": {"cell": {"a": 11.746, "b": 4.028, "c": 6.206, "beta": 120.16}, "sites": [["Fe", "4i", 0.0908, 0, 0.456], ["Fe", "4i", 0.1811, 0, 0.9074], ["Fe", "4i", 0.2705, 0, 0.3599], ["Fe", "4i", 0.3629, 0, 0.8165], ["Fe", "4i", 0.4556, 0, 0.2696], ["Si", "2a", 0, 0, 0]], "relaxed_in": "r²SCAN", "starting_structure": "a guess, made by putting other elements into another crystal's structure, and relaxing or resizing it with learned potentials"}, "values": {"magnetic_order": "ferromagnetic", "kind_of_order_is_decided_in_this_method": true, "net_moment_μB_per_formula_unit": 25.18, "magnetisation_T": 2.31, "site_moments_μB": {"Fe1": 2.68, "Fe2": 2.69, "Fe3": 2.72, "Fe4": 2.54, "Fe5": 2.65, "Si": -0.14}, "spin_polarisation_at_fermi_level_percent": -32, "list_of_orders": [{"order": "parallel spins", "energy_meV_per_magnetic_atom": 0}, {"order": "spins opposed in none of the Fe1–Fe2 pairs at 2.45 Å, none of the Fe3–Fe4 pairs at 2.45 Å, half of the Fe4–Fe5 pairs at 2.45 Å and all of the Fe2–Fe3 pairs at 2.45 Å", "energy_meV_per_magnetic_atom": 104}, {"order": "spins opposed in none of the Fe1–Fe2 pairs at 2.45 Å, none of the Fe3–Fe4 pairs at 2.45 Å, half of the Fe4–Fe5 pairs at 2.45 Å and none of the Fe2–Fe3 pairs at 2.45 Å", "energy_meV_per_magnetic_atom": 108}, {"order": "spins opposed in all of the Fe1–Fe2 pairs at 2.45 Å, none of the Fe3–Fe4 pairs at 2.45 Å, none of the Fe4–Fe5 pairs at 2.45 Å and all of the Fe2–Fe3 pairs at 2.45 Å", "energy_meV_per_magnetic_atom": 166}]}, "ground_state": {"method": "r²SCAN", "program": "dft", "energy_above_hull_meV_per_atom": 0}, "notes_on_the_results": {"notes": ["By their coarse meshes of k-points, the list's energies can be several meV off.", "The polarisation is averaged over about 0.1 eV, and is negative since it favours the minority spin.", "This is the lowest state found from 47 collinear starts. The list's distances and energies, per Fe, are from rougher runs with fewer k-points, on the structure relaxed from parallel spins. With the two compared states relaxed and with the full k-points, the best other state lies 99 meV per Fe higher. The list leaves out further states, from +156 up."]}}